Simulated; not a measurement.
{"material": "amorphous Si₈₆Al₁₄ oxynitride with 28% N", "family": "silicate, aluminate and oxynitride glasses", "design": {"Al": 14, "Mg": 0, "Sr": 0, "La": 0, "Y": 0, "Sc": 0, "Ta": 0, "Ti": 0, "nitrogen": 28}, "nominal_atomic_percent": {"Si": 31.93, "Al": 5.2, "O": 45.26, "N": 17.6}, "method": "One small cell of this glass, which a learned potential quenched from the melt. r²SCAN in the DFT code relaxed the atoms without spin, in a cell whose volume the potential had set, and HSE06 was run on the result. A gap lies between a cell's highest filled and lowest empty levels at Γ, so tail and defect states count. The formation energy is from the elements' crystals and O₂ and N₂ molecules, with no correction. The quench is many orders of magnitude faster than any real melt's, and the glass has no hydrogen or pores, so a deposited film may be denser or lighter. This composition may crystallise, unmix or lose nitrogen when it is really melted.", "check_against_measurements": "None of these values has been checked against measurements.", "atoms_in_the_cell": {"Al": 4, "N": 14, "O": 37, "Si": 26}, "shows_crystalline_order": false, "formation_energy_ev_per_atom": -2.331, "r2scan_gap_ev": 4.025, "hse06_gap_ev": 4.99, "relaxation": {"converged": true, "steps": 6, "energy_change_ev": -0.077, "largest_force_left_ev_per_angstrom": 0.03}, "structure_from_the_learned_potential": {"cubic_cell_side_angstrom": 10.168, "positions_angstrom": {"Al": [[10.085, 9.244, 3.461], [0.267, 8.01, 0.814], [3.15, 5.985, 5.81], [9.222, 2.271, 3.595]], "N": [[8.697, 8.084, 0.012], [7.462, 9.811, 8.219], [9.564, 8.264, 7.361], [8.556, 0.435, 3.534], [0.079, 10.16, 9.141], [0.884, 9.738, 1.551], [9.381, 1.461, 6.985], [8.921, 1.367, 0.923], [8.494, 3.594, 2.444], [2.259, 6.106, 4.049], [8.588, 3.322, 4.986], [3.25, 4.383, 6.83], [5.937, 4.837, 7.94], [0.021, 7.815, 5.062]], "O": [[1.47, 4.525, 9.669], [0.144, 7.551, 2.572], [3.689, 3.264, 9.231], [5.877, 8.586, 9.935], [7.215, 9.244, 1.82], [4.537, 9.835, 7.823], [1.592, 2.079, 8.208], [7.661, 8.67, 5.186], [3.548, 9.073, 2.694], [4.659, 5.366, 2.758], [1.406, 2.038, 0.446], [6.681, 1.779, 1.654], [0.725, 2.262, 3.331], [1.684, 9.8, 6.952], [4.898, 6.22, 5.814], [2.66, 6.268, 1.315], [7.564, 3.749, 9.991], [1.194, 7.206, 9.742], [2.159, 7.207, 6.666], [7.707, 6.374, 6.308], [5.432, 7.642, 3.682], [5.82, 10.143, 3.859], [3.248, 1.573, 6.416], [0.899, 3.327, 6.149], [1.431, 9.844, 4.062], [5.976, 7.643, 7.598], [3.884, 9.279, 5.335], [8.712, 4.036, 7.602], [6.656, 6.737, 1.515], [6.862, 2.266, 8.006], [2.525, 3.941, 2.192], [3.607, 5.897, 9.047], [7.001, 0.923, 5.862], [2.949, 1.338, 2.544], [7.064, 5.534, 3.81], [9.704, 5.467, 3.969], [2.929, 3.126, 4.525]], "Si": [[2.247, 2.675, 3.144], [0.63, 6.617, 3.899], [7.265, 3.797, 8.372], [5.949, 6.316, 2.937], [4.648, 9.016, 3.89], [8.936, 9.026, 8.78], [6.117, 6.23, 6.845], [7.758, 0.566, 1.922], [0.937, 8.204, 6.56], [5.897, 9.026, 8.375], [7.247, 10.126, 4.619], [9.457, 3.152, 6.405], [3.465, 0.005, 6.613], [4.171, 4.554, 8.251], [2.073, 3.016, 9.49], [0.31, 0.815, 0.491], [7.891, 2.828, 1.113], [2.229, 5.984, 9.934], [8.646, 7.673, 6.009], [7.702, 1.07, 7.309], [7.122, 8.069, 0.705], [3.038, 5.429, 2.649], [2.244, 10.055, 2.665], [2.538, 3.06, 6.094], [8.361, 4.562, 3.816], [0.6, 0.855, 7.79]]}}, "structure_relaxed_by_dft": {"cubic_cell_side_angstrom": 10.168, "positions_angstrom": {"Al": [[10.09, 9.252, 3.447], [0.291, 8.006, 0.807], [3.136, 5.986, 5.794], [9.232, 2.287, 3.566]], "N": [[8.699, 8.099, 0.026], [7.461, 9.798, 8.216], [9.575, 8.267, 7.368], [8.549, 0.441, 3.52], [0.072, 0.0, 9.15], [0.889, 9.736, 1.569], [9.38, 1.46, 6.986], [8.939, 1.382, 0.939], [8.494, 3.604, 2.433], [2.243, 6.096, 4.051], [8.592, 3.312, 4.974], [3.221, 4.398, 6.84], [5.937, 4.829, 7.923], [0.019, 7.813, 5.072]], "O": [[1.485, 4.498, 9.684], [0.157, 7.563, 2.58], [3.706, 3.241, 9.221], [5.884, 8.54, 9.92], [7.199, 9.26, 1.807], [4.537, 9.839, 7.841], [1.569, 2.086, 8.205], [7.673, 8.696, 5.203], [3.539, 9.06, 2.718], [4.639, 5.392, 2.752], [1.443, 2.011, 0.44], [6.685, 1.786, 1.628], [0.733, 2.246, 3.314], [1.69, 9.802, 6.958], [4.886, 6.199, 5.8], [2.614, 6.27, 1.327], [7.542, 3.757, 9.984], [1.193, 7.185, 9.725], [2.17, 7.227, 6.67], [7.708, 6.382, 6.31], [5.453, 7.662, 3.705], [5.822, 10.16, 3.855], [3.256, 1.576, 6.423], [0.897, 3.306, 6.12], [1.43, 9.838, 4.072], [5.943, 7.645, 7.564], [3.906, 9.29, 5.35], [8.724, 4.033, 7.6], [6.666, 6.745, 1.539], [6.885, 2.256, 8.015], [2.533, 3.94, 2.19], [3.608, 5.875, 9.059], [6.987, 0.937, 5.865], [2.975, 1.33, 2.56], [7.032, 5.515, 3.818], [9.668, 5.489, 3.97], [2.929, 3.134, 4.518]], "Si": [[2.251, 2.667, 3.135], [0.613, 6.614, 3.903], [7.276, 3.793, 8.367], [5.939, 6.321, 2.949], [4.652, 9.031, 3.895], [8.939, 9.029, 8.792], [6.111, 6.218, 6.829], [7.75, 0.578, 1.902], [0.941, 8.213, 6.561], [5.893, 9.01, 8.37], [7.247, 10.145, 4.62], [9.461, 3.148, 6.394], [3.479, 0.012, 6.626], [4.166, 4.538, 8.248], [2.096, 3.002, 9.487], [0.321, 0.818, 0.515], [7.897, 2.843, 1.1], [2.226, 5.965, 9.938], [8.646, 7.684, 6.013], [7.7, 1.059, 7.31], [7.119, 8.065, 0.715], [3.021, 5.429, 2.645], [2.248, 10.061, 2.687], [2.544, 3.066, 6.084], [8.341, 4.555, 3.811], [0.595, 0.859, 7.796]]}}, "run_times": ["a learned potential's quench at 7 K/ps in LAMMPS, 4 melts to a run, 4 runs (399 to 404 atoms): 4,916 to 4,999 s each on 4 vCPUs (AMD EPYC).", "a learned potential's quench of 6 small cells in LAMMPS (81 atoms): 252 s on 4 vCPUs (AMD EPYC).", "r²SCAN relaxation, 6 runs (78 to 81 atoms): 15 to 38 s each on 16 vCPUs (AMD EPYC).", "r²SCAN single point, 6 runs (78 to 81 atoms): 6 to 11 s each on 16 vCPUs (AMD EPYC).", "HSE06 single point, 6 runs (78 to 81 atoms): 13 to 22 s each on 16 vCPUs (AMD EPYC)."]}